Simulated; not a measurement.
{"property": "how strain changes a point defect's energies", "host": "wurtzite AlN", "formula": "AlN", "defect": "Hf on a site of Al paired with an interstitial N", "symbol": "Hf_Al–N_i", "method": "Plane-wave PAW DFT, in a supercell of 300 sites with one k-point at Γ, Gaussian smearing of 0.01 eV and no symmetry, at 0 K and without vibrations, dispersion or spin–orbit coupling. Each charge starts from its own lowest site, structure and spin, which a search of many sites, rebonded shapes and random moves had found in r²SCAN and HSE06, without strain and with an older build. HSE06 relaxed the atoms to 0.005 eV/Å without strain, and to 0.01 at each strain of the series. DD-r²SCAN and r²SCAN each moved the atoms again, without strain. Each method has its own lattice and elastic constants, and its cutoff's middle is 510 eV in HSE06, 570 eV in DD-r²SCAN and 570 eV in r²SCAN. DD-r²SCAN is a dielectric-dependent global hybrid on r²SCAN, whose 23.6% of exact exchange is the inverse of r²SCAN's optical permittivity. G₀W₀ gives only the slope of the host's gap, on r²SCAN's orbitals and lattice and among 6×6×2 k-points, and warned that its gap or screening isn't converged. Each relaxed cell was searched for lower electronic states, with an open shell's net spin held. A strained one starts from the unstrained structure and magnetic order, so another form may come lower under strain. Dipoles come from the stress less the perfect supercell's, averaged over the defect's own symmetry. Charged formation energies have Kumagai and Oba's correction, with r²SCAN's static permittivity and its slope in the strain. Their dipoles take the band edge's own slope, in place of the program's estimated offset.", "known_error": "Against measurements, and as a share of their mean size, HSE06 missed the volumes of 12 dopants in Si, Ge, GaAs and diamond by 20% on average, the pressure shifts of 16 levels in Si, Ge, GaAs and InP by 19%, and the traceless dipoles of 6 defects in Si and diamond by 26%, with every clear sign right. Most of those levels' shifts are largely the band's own. No other host was checked, and so no oxide or nitride.", "definitions": "Strain and stress are positive in tension. The conventional cell's a lies along x and its b in the plane of x and y, and tensors are listed as xx, yy, zz, yz, xz and xy. The elastic dipole is minus the formation energy's slope in the strain, with the atoms' chemical potentials fixed. The relaxation volume is that energy's slope in the pressure, where 1 Å³ is 6.24 meV/GPa. It's the crystal's change of volume at a fixed number of sites. An atom's listed neighbours are only its nearest, and may leave out bonds that are over about a tenth longer. A charged defect's values depend on where its electrons go, and have the Fermi level tied to the valence band's top unless they name the conduction band. Where a strain splits either edge, dipoles and slopes take its mean, while the series takes the highest valence state and the lowest conduction one. Under biaxial strain the crystal is a film on the named plane with a free face, and under uniaxial stress a bar along the named direction with free sides, both by linear elasticity. Slopes are for the printed orientation under each equivalent plane or direction. The series takes at each sign the one that lowers the energy most, as if the defect could turn. Each charge is oriented and turned by itself, so the difference of two charges' printed slopes needn't be a level's. The values hold only for the printed form and its copies under the host's symmetry. Any form on an unlike site or along an unlike bond (basal instead of along c, or the reverse) wasn't strained, though it can lie close in energy and have slopes of the other sign.", "notes": ["By the search it can also take the charge +2, at which it wasn't strained."], "host_crystal": {"space_group": "P6_3mc", "a_b_c_Å": {"HSE06": [3.105, 3.105, 4.968], "DD-r²SCAN": [3.094, 3.094, 4.951], "r²SCAN": [3.107, 3.107, 4.979]}, "volume_per_atom_Å3": {"HSE06": 10.37, "DD-r²SCAN": 10.26, "r²SCAN": 10.41}, "bulk_modulus_GPa": {"HSE06": 212, "DD-r²SCAN": 220, "r²SCAN": 210}, "elastic_constants_in_HSE06_GPa": {"C11": 406, "C12": 140, "C13": 110, "C33": 381, "C44": 123, "C66": 133}, "band_gap_eV": {"HSE06": 5.62, "DD-r²SCAN": 6.79, "r²SCAN": 4.91}, "gap_under_pressure_meV_per_GPa": {"HSE06": 43.7, "DD-r²SCAN": 43.8, "r²SCAN": 42.1, "G₀W₀": 47.5}, "dipole_to_add_per_unit_charge_for_the_conduction_band_in_HSE06_eV": [12.2, 12.2, 4.4, 0.0, 0.0, 0.0]}, "states": [{"charge": 1, "net_spin_μB": 1, "structure_in_HSE06": {"point_group_within_0.04_Å": "1", "in_words": "One Hf has 5 N at 2.02 to 2.14 Å and 1 N at 2.67 Å, and lies 0.27 Å from a site of Al, which in the perfect crystal has 4 neighbours at a mean 1.89 Å. One N has 1 N at 1.34 Å and 2 Al at 1.86 to 1.93 Å, and lies 0.69 Å from a site of N, which in the perfect crystal has 4 neighbours at a mean 1.89 Å. One N has 1 N at 1.34 Å, 1 Al at 1.80 Å and 1 Hf at 2.06 Å, and lies 0.71 Å from a site of N, which in the perfect crystal has 4 neighbours at a mean 1.89 Å. The host's other largest moves are Al by 0.36 Å. The largest moments, in μB, are 0.47 on N and 0.27 on N.", "nearest_atoms_Å": ["Hf -0.06 0.01 -1.32", "N -0.15 -0.65 0.71", "N 0.20 0.64 0.62", "Al -0.04 2.16 1.54", "Al -1.78 -1.05 1.50", "Al 1.59 -1.02 1.47", "N 1.66 -0.98 -1.73", "N -1.81 -0.97 -1.73", "N -0.09 2.03 -1.76", "N -0.08 0.03 -4.00"]}, "Bader_charges_and_volumes_in_HSE06": "Hf +2.36 e and 10.7 Å³; N -1.27 e and 11.5 Å³; N -1.04 e and 11.3 Å³; the perfect host's Al +2.48 e and 3.7 Å³; the perfect host's N -2.48 e and 17.0 Å³", "elastic_dipole_eV": {"HSE06": [19.8, 29.1, 20.8, 0.5, -0.3, 0.9], "DD-r²SCAN": [20.3, 30.9, 21.6, 0.6, -0.2, 0.6], "r²SCAN": [19.4, 29.6, 21.2, 0.6, -0.2, 0.7]}, "relaxation_volume_Å3": {"HSE06": 17.4, "DD-r²SCAN": 17.5, "r²SCAN": 17.8}, "relaxation_volume_with_the_Fermi_level_at_the_conduction_band_Å3": {"HSE06": 24.4, "DD-r²SCAN": 24.5, "r²SCAN": 24.5}, "slopes_of_the_formation_energy": {"meV_per_%_of_biaxial_strain": {"(0 0 1)": {"HSE06": -368, "DD-r²SCAN": -390, "r²SCAN": -373}}, "meV_per_%_of_strain_under_uniaxial_stress": {"[1 0 0]": {"HSE06": -71, "DD-r²SCAN": -70, "r²SCAN": -68}, "[1 1 0]": {"HSE06": -170, "DD-r²SCAN": -180, "r²SCAN": -173}, "[0 1 0]": {"HSE06": -151, "DD-r²SCAN": -167, "r²SCAN": -159}}}}, {"charge": 0, "net_spin_μB": 0, "structure_in_HSE06": {"point_group_within_0.1_Å": "m", "in_words": "One Hf has 5 N at 2.03 to 2.08 Å, and lies on a site of Al, which in the perfect crystal has 4 neighbours at a mean 1.89 Å. One N has 1 N at 1.47 Å, 2 Al at 1.78 to 1.91 Å and 1 Hf at 2.06 Å, and lies 0.78 Å from a site of N, which in the perfect crystal has 4 neighbours at a mean 1.89 Å. A second has the same distances.", "nearest_atoms_Å": ["Hf -0.12 0.07 -1.27", "N -0.31 -0.67 0.64", "N 0.43 0.60 0.64", "Al -1.89 -0.99 1.40", "Al -0.09 2.13 1.40", "Al 1.47 -0.85 1.31", "N 1.58 -0.91 -1.81", "N -1.87 -0.91 -1.82", "N -0.15 2.08 -1.82"]}, "Bader_charges_and_volumes_in_HSE06": "Hf +2.37 e and 10.7 Å³; N -1.49 e and 11.9 Å³; N -1.49 e and 11.9 Å³", "elastic_dipole_eV": {"HSE06": [28.4, 28.7, 12.2, 0.2, -0.3, 0.3], "DD-r²SCAN": [29.5, 30.0, 12.5, 0.2, -0.4, 0.4], "r²SCAN": [28.3, 28.8, 12.0, 0.2, -0.4, 0.4]}, "relaxation_volume_Å3": {"HSE06": 17.0, "DD-r²SCAN": 16.9, "r²SCAN": 17.1}, "slopes_of_the_formation_energy": {"meV_per_%_of_biaxial_strain": {"(0 0 1)": {"HSE06": -500, "DD-r²SCAN": -525, "r²SCAN": -505}}, "meV_per_%_of_strain_under_uniaxial_stress": {"[1 0 0], [0 1 0]": {"HSE06": -175, "DD-r²SCAN": -184, "r²SCAN": -177}, "[1 1 0]": {"HSE06": -182, "DD-r²SCAN": -193, "r²SCAN": -187}}}}, {"charge": -2, "net_spin_μB": 0, "structure_in_HSE06": {"point_group_within_0.1_Å": "m", "in_words": "One Hf has 5 N at 2.07 to 2.11 Å and 4 Al at 2.84 to 2.96 Å, and lies 0.16 Å from a site of Al, which in the perfect crystal has 4 neighbours at a mean 1.89 Å. One N lies between the sites, with 5 Al at 1.94 to 2.03 Å, 1 Hf at 2.11 Å and 3 N at 2.28 to 2.31 Å. The host's other largest moves are N by 0.38 Å, N by 0.37 Å and N by 0.37 Å.", "nearest_atoms_Å": ["Hf 0.76 -0.44 0.59", "N -0.76 0.44 -0.59", "Al -2.19 1.26 -1.61", "Al 0.68 1.30 -1.65", "Al -0.79 -1.24 -1.65", "Al -0.78 2.09 0.60", "Al -2.20 -0.38 0.60", "N 1.07 1.57 0.23", "N -0.83 -1.72 0.23", "N 2.52 -1.45 0.08", "N 0.83 -0.48 2.69", "N -2.58 1.49 0.29"]}, "Bader_charges_and_volumes_in_HSE06": "Hf +2.35 e and 10.7 Å³; N -2.33 e and 11.6 Å³", "elastic_dipole_eV": {"HSE06": [36.2, 32.6, 3.7, -0.3, 0.5, -3.1], "DD-r²SCAN": [37.6, 33.9, 4.0, -0.3, 0.6, -3.2], "r²SCAN": [35.7, 32.3, 3.4, -0.3, 0.5, -3.0]}, "relaxation_volume_Å3": {"HSE06": 17.3, "DD-r²SCAN": 17.3, "r²SCAN": 17.2}, "relaxation_volume_with_the_Fermi_level_at_the_conduction_band_Å3": {"HSE06": 3.3, "DD-r²SCAN": 3.2, "r²SCAN": 3.7}, "slopes_of_the_formation_energy": {"meV_per_%_of_biaxial_strain": {"(0 0 1)": {"HSE06": -666, "DD-r²SCAN": -692, "r²SCAN": -661}}, "meV_per_%_of_strain_under_uniaxial_stress": {"[1 0 0], [0 1 0]": {"HSE06": -259, "DD-r²SCAN": -270, "r²SCAN": -258}, "[1 1 0]": {"HSE06": -191, "DD-r²SCAN": -198, "r²SCAN": -191}}}}], "levels": [{"transition": "(+1/0)", "above_the_valence_band_eV": {"HSE06": 1.83, "DD-r²SCAN": 2.35, "r²SCAN": 1.3}, "growth_of_its_distance_from_the_valence_band_meV_per_GPa": {"HSE06": -3, "DD-r²SCAN": -4, "r²SCAN": -4}, "growth_of_its_distance_from_the_conduction_band_meV_per_GPa": {"HSE06": 47, "DD-r²SCAN": 48, "r²SCAN": 46}}, {"transition": "(0/-2)", "above_the_valence_band_eV": {"HSE06": 4.36, "DD-r²SCAN": 4.91, "r²SCAN": 3.76}, "growth_of_its_distance_from_the_valence_band_meV_per_GPa": {"HSE06": 1, "DD-r²SCAN": 1, "r²SCAN": 0}, "growth_of_its_distance_from_the_conduction_band_meV_per_GPa": {"HSE06": 43, "DD-r²SCAN": 43, "r²SCAN": 42}}], "agreement_of_the_methods": "Each of the defect's volumes and slopes has 3 methods. Of the 18 that aren't close to zero, they agree on every sign, and their range is a median 5% of the largest size.", "series_in_HSE06": {"hydrostatic_pressure": {"volume_change_%": [-1.5, 0.0, 1.5], "pressure_GPa": [3.27, 0.0, -3.08], "band_gap_eV": [5.761, 5.623, 5.485], "charge_+1": {"change_in_formation_energy_meV": [346, 0, -344], "the_same_at_the_conduction_band_meV": [484, 0, -482], "mean_distance_from_Hf_to_its_5_nearest_N_Å": [2.062, 2.068, 2.073], "mean_distance_from_N_to_its_1_nearest_N_Å": [1.34, 1.338, 1.337]}, "charge_0": {"change_in_formation_energy_meV": [342, 0, -331], "mean_distance_from_Hf_to_its_5_nearest_N_Å": [2.056, 2.062, 2.068], "mean_distance_from_N_to_its_1_nearest_N_Å": [1.469, 1.472, 1.475]}, "charge_-2": {"change_in_formation_energy_meV": [345, 0, -338], "mean_distance_from_Hf_to_its_5_nearest_N_Å": [2.082, 2.089, 2.097], "mean_distance_from_N_to_its_5_nearest_Al_Å": [1.989, 1.998, 2.006]}, "(+1/0)_above_the_valence_band_eV": [1.828, 1.832, 1.845], "(0/-2)_above_the_valence_band_eV": [4.357, 4.352]}, "biaxial_strain_on_(0 0 1)": {"strain_%": [-2.0, -1.0, 0.0, 1.0, 2.0], "stress_GPa": [-10.51, -5.05, 0.0, 4.65, 8.92], "volume_change_per_unit_strain": 1.42, "band_gap_eV": [6.014, 5.84, 5.623, 5.405, 5.189], "rise_of_the_valence_top_beyond_its_mean_slope_meV": [28, -2, 0, -4, -15], "charge_+1": {"change_in_formation_energy_meV": [777, 370, 0, -367, -729], "the_same_at_the_conduction_band_meV": [1169, 588, 0, -584, -1163], "mean_distance_from_Hf_to_its_5_nearest_N_Å": [2.05, 2.059, 2.068, 2.077, 2.086], "mean_distance_from_N_to_its_1_nearest_N_Å": [1.337, 1.339, 1.338, 1.339, 1.341]}, "charge_0": {"change_in_formation_energy_meV": [1035, 509, 0, -492, -965], "mean_distance_from_Hf_to_its_5_nearest_N_Å": [2.045, 2.053, 2.062, 2.071, 2.08], "mean_distance_from_N_to_its_1_nearest_N_Å": [1.464, 1.468, 1.472, 1.476, 1.48]}, "charge_-2": {"change_in_formation_energy_meV": [1273, 671, 0, -660, -1307], "mean_distance_from_Hf_to_its_5_nearest_N_Å": [2.075, 2.082, 2.089, 2.097, 2.105], "mean_distance_from_N_to_its_5_nearest_Al_Å": [1.98, 1.989, 1.998, 2.007, 2.018]}, "(+1/0)_above_the_valence_band_eV": [2.089, 1.97, 1.832, 1.707, 1.596]}, "uniaxial_stress_along_[1 0 0]_unless_another_is_named": {"strain_%": [-1.0, 0.0, 1.0], "stress_GPa": [-3.53, 0.0, 3.35], "volume_change_per_unit_strain": 0.51, "band_gap_eV": [5.698, 5.623, 5.544], "charge_+1": {"direction": ["[1 0 0]", null, "[1 1 0]"], "change_in_formation_energy_meV": [60, 0, -170], "the_same_at_the_conduction_band_meV": [136, 0, -249], "mean_distance_from_Hf_to_its_5_nearest_N_Å": [2.064, 2.068, 2.071], "mean_distance_from_N_to_its_1_nearest_N_Å": [1.334, 1.338, 1.339]}, "charge_0": {"direction": ["[1 0 0]", null, "[1 1 0]"], "change_in_formation_energy_meV": [172, 0, -182], "mean_distance_from_Hf_to_its_5_nearest_N_Å": [2.059, 2.062, 2.065], "mean_distance_from_N_to_its_1_nearest_N_Å": [1.47, 1.472, 1.473]}, "charge_-2": {"direction": ["[1 1 0]", null, "[1 0 0]"], "change_in_formation_energy_meV": [192, 0, -261], "mean_distance_from_Hf_to_its_5_nearest_N_Å": [2.088, 2.089, 2.093], "mean_distance_from_N_to_its_5_nearest_Al_Å": [1.992, 1.998, 2.0]}, "(+1/0)_above_the_valence_band_eV": [1.944, 1.832, 1.821]}}, "run_times": ["HSE06 relaxation and search for lower states of the perfect supercell, in the DFT code (300 atoms): 30 s on one H100.", "HSE06 relaxation and search for lower states, in the DFT code, 3 runs (301 atoms): 34 to 41 s each on one H100.", "HSE06 relaxations and searches for lower states under strain of the perfect supercell, in the DFT code, 4 runs (300 atoms): 50 to 97 s each on one H200.", "HSE06 relaxations and searches for lower states under strain, in the DFT code, 3 runs (301 atoms): 221 to 316 s each on one H100.", "DD-r²SCAN relaxation and search for lower states of the perfect supercell, in the DFT code (300 atoms): 43 s on one H200.", "DD-r²SCAN relaxation and search for lower states, in the DFT code, 3 runs (301 atoms): 48 to 54 s each on one H100.", "r²SCAN relaxation and search for lower states of the perfect supercell, in the DFT code (300 atoms): 66 s on 16 vCPUs (AMD EPYC).", "r²SCAN relaxation and search for lower states, in the DFT code, 3 runs (301 atoms): 160 to 226 s each on 16 vCPUs (AMD EPYC, AMD EPYC 9755)."]}